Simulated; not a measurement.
{"property": "how strain changes a point defect's energies", "host": "monoclinic ZrO2", "formula": "ZrO2", "defect": "Si on a site of Zr paired with an interstitial F", "symbol": "Si_Zr–F_i", "method": "Plane-wave PAW DFT, in a supercell of 144 sites with one k-point away from Γ, Gaussian smearing of 0.01 eV and no symmetry, at 0 K and without vibrations, dispersion or spin–orbit coupling. Each charge starts from its own lowest site, structure and spin, which a search of many sites, rebonded shapes and random moves had found in r²SCAN and HSE06, without strain and with an older build. HSE06 relaxed the atoms to 0.005 eV/Å without strain, and to 0.01 at each strain of the series. DD-r²SCAN and r²SCAN each moved the atoms again, without strain. Each method has its own lattice and elastic constants, and its cutoff's middle is 510 eV in HSE06, 570 eV in DD-r²SCAN and 570 eV in r²SCAN. DD-r²SCAN is a dielectric-dependent global hybrid on r²SCAN, whose 20.6% of exact exchange is the inverse of r²SCAN's optical permittivity. Each relaxed cell was searched for lower electronic states. A strained one starts from the unstrained structure and magnetic order, so another form may come lower under strain. Dipoles come from the stress less the perfect supercell's, averaged over the defect's own symmetry. Charged formation energies have Kumagai and Oba's correction, with r²SCAN's static permittivity and its slope in the strain. Their dipoles take the band edge's own slope, in place of the program's estimated offset.", "known_error": "Against measurements, and as a share of their mean size, HSE06 missed the volumes of 12 dopants in Si, Ge, GaAs and diamond by 20% on average, the pressure shifts of 16 levels in Si, Ge, GaAs and InP by 19%, and the traceless dipoles of 6 defects in Si and diamond by 26%, with every clear sign right. Most of those levels' shifts are largely the band's own. No other host was checked, and so no oxide or nitride.", "definitions": "Strain and stress are positive in tension. The conventional cell's a lies along x and its b in the plane of x and y, and tensors are listed as xx, yy, zz, yz, xz and xy. The elastic dipole is minus the formation energy's slope in the strain, with the atoms' chemical potentials fixed. The relaxation volume is that energy's slope in the pressure, where 1 Å³ is 6.24 meV/GPa. It's the crystal's change of volume at a fixed number of sites. An atom's listed neighbours are only its nearest, and may leave out bonds that are over about a tenth longer. A charged defect's values depend on where its electrons go, and have the Fermi level tied to the valence band's top unless they name the conduction band. Where a strain splits either edge, dipoles and slopes take its mean, while the series takes the highest valence state and the lowest conduction one. Under biaxial strain the crystal is a film on the named plane with a free face, and under uniaxial stress a bar along the named direction with free sides, both by linear elasticity. The values hold only for the printed form and its copies under the host's symmetry. Any form on an unlike site or along an unlike bond wasn't strained, though it can lie close in energy and have slopes of the other sign.", "notes": ["By the search it can also take the charge -3, 0, +1 and +2, at which it wasn't strained."], "host_crystal": {"space_group": "P2_1/c", "a_b_c_Å": {"HSE06": [5.15, 5.197, 5.323], "DD-r²SCAN": [5.135, 5.199, 5.305], "r²SCAN": [5.153, 5.225, 5.33]}, "β_in_HSE06_degrees": 99.6, "volume_per_atom_Å3": {"HSE06": 11.71, "DD-r²SCAN": 11.65, "r²SCAN": 11.8}, "bulk_modulus_GPa": {"HSE06": 203, "DD-r²SCAN": 185, "r²SCAN": 176}, "elastic_constants_in_HSE06_GPa": {"C11": 344, "C12": 177, "C13": 107, "C15": 45, "C22": 393, "C23": 170, "C25": -6, "C33": 293, "C35": 1, "C44": 87, "C46": -10, "C55": 92, "C66": 130}, "band_gap_eV": {"HSE06": 5.3, "DD-r²SCAN": 6.02, "r²SCAN": 4.15}, "gap_under_pressure_meV_per_GPa": {"HSE06": -3.6, "DD-r²SCAN": 1.9, "r²SCAN": 0.8}, "dipole_to_add_per_unit_charge_for_the_conduction_band_in_HSE06_eV": [0.1, 3.7, -3.5, 0.0, -2.1, 0.0]}, "states": [{"charge": -1, "net_spin_μB": 0, "structure_in_HSE06": {"point_group_within_0.1_Å": "1", "in_words": "One Si lies between the sites, with 1 F at 1.53 Å and 3 O at 1.59 to 1.62 Å. One F has 1 Si at 1.53 Å, and lies 0.61 Å from a site of Zr, which in the perfect crystal has 7 neighbours at a mean 2.15 Å. The host's other largest moves are O by 0.46 Å, O by 0.40 Å, O by 0.37 Å and O by 0.35 Å.", "nearest_atoms_Å": ["Si -0.71 0.21 -0.18", "F 0.71 -0.21 0.18", "O -1.13 1.39 0.80", "O -1.71 -1.05 -0.20", "O -0.74 0.68 -1.73", "O 0.95 -1.82 1.75", "O 1.47 -1.86 -1.29", "O 1.40 1.17 1.98", "O 1.97 1.27 -1.19"]}, "Bader_charges_and_volumes_in_HSE06": "Si +3.33 e and 2.6 Å³; F -0.90 e and 10.8 Å³; the perfect host's O -1.36 e and 12.7 Å³; the perfect host's Zr +2.73 e and 9.8 Å³", "elastic_dipole_eV": {"HSE06": [19.8, 14.4, 18.4, 0.6, 0.1, 0.9], "DD-r²SCAN": [20.5, 14.0, 21.0, 0.7, -0.4, 1.0], "r²SCAN": [19.8, 13.5, 20.1, 0.7, -0.2, 1.0]}, "relaxation_volume_Å3": {"HSE06": 14.6, "DD-r²SCAN": 18.1, "r²SCAN": 18.2}, "relaxation_volume_with_the_Fermi_level_at_the_conduction_band_Å3": {"HSE06": 15.1, "DD-r²SCAN": 17.7, "r²SCAN": 18.1}, "slopes_of_the_formation_energy": {"meV_per_%_of_biaxial_strain": {"(0 0 1)": {"HSE06": -166, "DD-r²SCAN": -133, "r²SCAN": -131}}, "meV_per_%_of_strain_under_uniaxial_stress": {"[1 0 0]": {"HSE06": -115, "DD-r²SCAN": -139, "r²SCAN": -131}}}}], "agreement_of_the_methods": "Each of the defect's volumes and slopes has 3 methods. Of the 4 that aren't close to zero, they agree on every sign, and their range is a median 19% of the largest size.", "series_in_HSE06": {"hydrostatic_pressure": {"volume_change_%": [-1.5, 0.0, 1.5], "pressure_GPa": [2.91, 0.0, -3.05], "band_gap_eV": [5.294, 5.296, 5.311], "charge_-1": {"change_in_formation_energy_meV": [297, 0, -266], "mean_distance_from_Si_to_its_1_nearest_F_Å": [1.529, 1.532, 1.535], "mean_distance_from_F_to_its_1_nearest_Si_Å": [1.529, 1.532, 1.535]}}, "biaxial_strain_on_(0 0 1)": {"strain_%": [-2.0, -1.0, 0.0, 1.0, 2.0], "stress_GPa": [-8.19, -4.09, 0.0, 3.97, 7.74], "volume_change_per_unit_strain": 1.05, "band_gap_eV": [5.553, 5.396, 5.296, 5.226, 5.17], "rise_of_the_valence_top_beyond_its_mean_slope_meV": [-42, -12, 0, -10, -36], "charge_-1": {"change_in_formation_energy_meV": [251, 147, 0, -178, -382], "mean_distance_from_Si_to_its_1_nearest_F_Å": [1.546, 1.536, 1.532, 1.53, 1.531], "mean_distance_from_F_to_its_1_nearest_Si_Å": [1.546, 1.536, 1.532, 1.53, 1.531]}}, "uniaxial_stress_along_[1 0 0]": {"strain_%": [-1.0, 0.0, 1.0], "stress_GPa": [-2.3, 0.0, 2.43], "volume_change_per_unit_strain": 0.47, "band_gap_eV": [5.296, 5.296, 5.285], "charge_-1": {"change_in_formation_energy_meV": [114, 0, -119], "mean_distance_from_Si_to_its_1_nearest_F_Å": [1.533, 1.532, 1.531], "mean_distance_from_F_to_its_1_nearest_Si_Å": [1.533, 1.532, 1.531]}}}, "run_times": ["HSE06 relaxation and search for lower states of the perfect supercell, in the DFT code (144 atoms): 37 s on one H200.", "HSE06 relaxation and search for lower states, in the DFT code (145 atoms): 53 s on one H100.", "HSE06 relaxations and searches for lower states under strain of the perfect supercell, in the DFT code, 2 runs (144 atoms): 54 to 107 s each on one H100.", "HSE06 relaxations and searches for lower states under strain of the perfect supercell, in the DFT code (144 atoms): 51 s on one H200.", "HSE06 relaxations and searches for lower states under strain, in the DFT code (145 atoms): 269 s on one H100.", "DD-r²SCAN relaxation and search for lower states of the perfect supercell, in the DFT code (144 atoms): 49 s on one H200.", "DD-r²SCAN relaxation and search for lower states, in the DFT code (145 atoms): 45 s on one H100.", "r²SCAN relaxation and search for lower states of the perfect supercell, in the DFT code (144 atoms): 147 s on 8 vCPUs (AMD EPYC).", "r²SCAN relaxation and search for lower states, in the DFT code (145 atoms): 356 s on 8 vCPUs (Intel Xeon)."]}